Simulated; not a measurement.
{"formula": "ScAlSe3", "space_group": "Pnma", "property": "lattice thermal conductivity", "of": {"temperature_K": 600}, "method": {"name": "the phonons' Boltzmann equation with three-phonon, four-phonon and isotope scattering, and wave-like tunnelling between branches, on forces from r²SCAN+rVV10", "program": "The DFT code, phono3py 4.13 and FourPhonon 1.3, with our own scripts for the force constants", "known_error": "In our test of r²SCAN near 300 K on 44 crystals that are bonded in three dimensions, it lay typically 13% above single crystals' measured values and 50% above polycrystals', and one in ten was off by a factor of 2."}, "notes": ["The crystal is taken as perfectly ordered, and any mixing of its elements on one kind of site, as in a solid solution, would usually lower the conductivity, and greatly if their masses differ widely.", "The conductivity is a mean over directions, for the perfect lattice as it is at 0 K, whether or not that survives to this temperature.", "The force constants were fitted to the forces in 70 randomly displaced supercells, with Born charges found by perturbation theory with r²SCAN.", "The strongest bonds set the cubic forces' share, which says little of a loosely held atom.", "The carriers' medians are weighted by the heat that each mode carries, and that of the free path needn't be the product of the other two. These medians follow whichever modes still carry the heat, so more scattering can raise them.", "The carriers' speed along a direction is only its part that way, and the figures that name no direction are of the mean.", "Branches are counted from the lowest at each wavevector.", "The phonons' mesh has 325 wavevectors, and a listed mode's share of the heat is that of all its equivalent wavevectors together. The modes nearest Γ also stand for the longer waves that the mesh misses, so their shares, and those of the lowest frequencies, depend on the mesh.", "Tunnelling between branches is in the conductivity, and is left out of the shares of the heat and of the medians.", "An element's sites are numbered in the order in which the structure lists them.", "Wavevectors q are in the reciprocal axes of the conventional cell.", "The remaining notes are on the crystal's structure and ground state.", "The gap in r²SCAN+rVV10 is typically 20 to 30% too narrow, by our tests."], "values": {"conductivity_W_per_m_K": 3.6, "conductivity_by_axis_W_per_m_K": {"a": 2.0, "b": 6.7, "c": 2.0}, "isotopically_pure_conductivity_W_per_m_K": 3.6, "conductivity_in_100_nm_grains_W_per_m_K": 2.4, "conductivity_by_axis_within_one_100_nm_grain_W_per_m_K": {"a": 1.1, "b": 4.9, "c": 1.2}, "frequency_below_which_heat_is_carried_in_100_nm_grains_cm-1": {"50%": 55, "90%": 114}, "percent_of_heat_by_the_lowest_three_branches_in_100_nm_grains": 41, "lattice_thermal_diffusivity_mm2_per_s": 2.3, "isochoric_heat_capacity_MJ_per_m3_K": 1.57, "heat_carriers": {"median_free_path_nm": 33, "median_speed_km_per_s": 2.0, "median_lifetime_ps": 16, "percent_of_heat_capacity_that_carries_half_the_heat": 1.3}, "heat_carriers_along_the_best_direction": {"median_speed_km_per_s": 1.8, "median_lifetime_ps": 9.6, "percent_of_heat_capacity_that_carries_half_the_heat": 2.0}, "heat_carriers_along_the_worst_direction": {"median_speed_km_per_s": 1.6, "median_lifetime_ps": 34, "percent_of_heat_capacity_that_carries_half_the_heat": 0.21}, "frequency_below_which_heat_is_carried_cm-1": {"50%": 40, "90%": 100}, "percent_of_heat_by_frequency_cm-1": {"0 to 20": 18, "20 to 40": 30, "40 to 60": 19, "60 to 80": 18, "80 to 100": 5, "100 to 120": 4, "120 to 140": 2, "over 140": 4}, "percent_of_heat_by_branch": {"1": 22, "2": 19, "3": 10, "4": 15, "5": 6, "6": 3, "7 to 60": 25}, "modes_that_carry_the_most_heat": [{"branch": 4, "at": "q = (0, 1/13, 1/5)", "equivalent_wavevectors": 4, "frequency_cm-1": 36, "speed_km_per_s": 4.1, "lifetime_ps": 36, "percent_of_heat": 3.0}, {"branch": 4, "at": "q = (0, 1/13, 0)", "equivalent_wavevectors": 2, "frequency_cm-1": 33, "speed_km_per_s": 4.5, "lifetime_ps": 43, "percent_of_heat": 2.8}, {"branch": 1, "at": "q = (0, 0, 1/5)", "equivalent_wavevectors": 2, "frequency_cm-1": 10, "speed_km_per_s": 1.9, "lifetime_ps": 260, "percent_of_heat": 2.2}, {"branch": 2, "at": "q = (1/5, 1/13, 1/5)", "equivalent_wavevectors": 8, "frequency_cm-1": 28, "speed_km_per_s": 2.5, "lifetime_ps": 38, "percent_of_heat": 2.0}, {"branch": 2, "at": "q = (1/5, 0, 0)", "equivalent_wavevectors": 2, "frequency_cm-1": 15, "speed_km_per_s": 2.4, "lifetime_ps": 120, "percent_of_heat": 1.9}, {"branch": 4, "at": "q = (1/5, 1/13, 0)", "equivalent_wavevectors": 4, "frequency_cm-1": 38, "speed_km_per_s": 4.0, "lifetime_ps": 22, "percent_of_heat": 1.8}, {"branch": 2, "at": "q = (0, 1/13, 1/5)", "equivalent_wavevectors": 4, "frequency_cm-1": 20, "speed_km_per_s": 2.5, "lifetime_ps": 58, "percent_of_heat": 1.8}, {"branch": 4, "at": "q = (1/5, 1/13, 1/5)", "equivalent_wavevectors": 8, "frequency_cm-1": 40, "speed_km_per_s": 3.4, "lifetime_ps": 18, "percent_of_heat": 1.8}], "heat_capacity_weighted_anharmonic_linewidth_percent_of_frequency": 2.3, "cubic_forces_at_classical_thermal_displacements_percent_of_harmonic": 25, "four_phonon_percent_of_heat_carrying_phonons_scattering": 13, "tunnelling_percent_of_conductivity": 4}, "structure": {"cell": {"a": 10.479, "b": 3.844, "c": 12.777}, "sites": [["Sc", "4c", 0.1006, 0.25, 0.1159], ["Al", "4c", 0.2741, 0.25, 0.7989], ["Se", "4c", 0.0847, 0.25, 0.9016], ["Se", "4c", 0.0922, 0.25, 0.3306], ["Se", "4c", 0.2252, 0.25, 0.6172]], "relaxed_in": "r²SCAN+rVV10", "starting_structure": "a guess, made by putting other elements into another crystal's structure, and relaxing or resizing it with learned potentials"}, "ground_state": {"method": "r²SCAN+rVV10", "program": "dft", "energy_above_hull_meV_per_atom": 0, "magnetic_order": "none"}, "notes_on_the_results": {"notes": ["The conductivity would be 16% higher without four-phonon scattering, and 4% lower in the relaxation-time approximation.", "Our own correction for the longest sound waves, which phono3py's mesh samples poorly, gives 12% of the conductivity.", "The grains' walls are taken to scatter every phonon. The conductivity in grains includes 0.15 W/(m K) of tunnelling, which was calculated again with the walls' scattering added to the modes' widths. The values by axis within one grain include tunnelling.", "Tunnelling isn't calculated again for the mean values without four-phonon scattering and with one isotope of each element, but is held at 0.15 W/(m K).", "By the fitted force constants, the lowest optical mode at Γ is 26 cm⁻¹, with 76% of its kinetic energy on Se (33% on Se2 and 31% on Se3), 12% on Al and 12% on Sc; and the lowest mode of the waves that double the cell, at q = (0, 0, 1/2), is 25 cm⁻¹, moving the atoms mostly along b, with 77% of its kinetic energy on Se (27% on Se3 and 26% on Se2) and 15% on Sc. Under 40 cm⁻¹ the fit can be off by tens of cm⁻¹, and can hide a weak instability. A mode can be low because its atoms are heavy, so these shares needn't show which atom is held most loosely.", "A separate calculation of its harmonic spectrum, by frozen waves, found no imaginary mode at its own wavevectors.", "The remaining notes are on the crystal's structure and ground state.", "An estimate puts this formula's other structure higher. It rests on a stored DFT result in the DFT code's r²SCAN, shifted by a fit to the scale of the DFT code's r²SCAN+rVV10. Only the shift depends on a structure that a learned potential relaxed."]}, "run_times": {"this_property": ["Drawing of randomly displaced supercells: 1 s on 4 vCPUs (Intel Xeon).", "r²SCAN+rVV10 single point, 74 runs: from 14 s (80 atoms, 3 k-points) to 90 s (100 atoms, 12 k-points) on 16 vCPUs, summing to 46 min.", "r²SCAN DFPT permittivity and Born charges with their ground state (20 atoms, 40 k-points, further k-points of its own for the field's response): 84 s on 16 vCPUs (Intel Xeon).", "phono3py and FourPhonon, phonon Boltzmann transport with three-phonon scattering and randomly sampled four-phonon processes, after a fit of force constants to given forces (20 atoms, 325 three-phonon q-points): 2.4 min on 16 vCPUs (AMD EPYC).", "Together these used 13 vCPU-hours."]}}